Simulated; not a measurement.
{"formula": "Y4InSi3", "space_group": "Pmm2", "property": "Bader charges", "method": {"name": "r²SCAN, with Bader's analysis of the density", "program": "our DFT code", "known_error": "In our tests on over 100 crystals, our DFT code's and VASP's mean charges of an element differed by 0.01 e in the median, and by about 0.3 e at most, in perchlorates, where our DFT code's match a calculation with all the electrons."}, "notes": ["Sites are numbered by element in the order of the structure's list, and are given only where an element's atoms differ by 0.05 e or more.", "A Bader charge is not an oxidation state: in a salt it's usually smaller, and in an alloy it also counts how the atoms share the space.", "Our own script averages the atoms' charges, and gives any maximum of the density on a bond between two like atoms of a non-metal or metalloid to those atoms.", "Electrons between the atoms, as in an electride, count as an atom's unless the density has a maximum there."], "values": {"mean_charges_e": {"Y": 1.53, "In": -1.37, "Si": -1.59}, "charges_of_unlike_sites_e": {"Y1": 1.52, "Y2": 1.57, "Y3": 1.54, "Y4": 1.5, "Si1": -1.53, "Si2": -1.71, "Si3": -1.53}, "mean_basin_volumes_Å3": {"Y": 17.3, "In": 31.3, "Si": 28.7}}, "structure": {"cell": {"a": 3.96, "b": 4.357, "c": 10.834}, "sites": [["Y", "1a", 0, 0, 0], ["Y", "1b", 0, 0.5, 0.4843], ["Y", "1c", 0.5, 0, 0.2687], ["Y", "1d", 0.5, 0.5, 0.7794], ["In", "1a", 0, 0, 0.7077], ["Si", "1b", 0, 0.5, 0.2075], ["Si", "1c", 0.5, 0, 0.5413], ["Si", "1d", 0.5, 0.5, 0.059]], "relaxed_in": "r²SCAN", "starting_structure": "a guess, made by putting other elements into a structure that a learned potential had relaxed, and scaling its cell"}, "ground_state": {"method": "r²SCAN", "program": "our DFT code", "energy_above_hull_meV_per_atom": 44, "magnetic_order": "none"}, "run_times": {"this_property": ["Our DFT code, r²SCAN single point with Bader charges (8 atoms, 486 k-points): 20 s on 4 vCPUs (AMD EPYC)."]}}